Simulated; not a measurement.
{"material": "Fm-3m CaO(100) on I4₁22 CdAs₂(100)", "family": "junctions of semiconductors and insulators", "design": {"substrate": "CdAs2", "film": "CaO", "fit": 1}, "method": "One abrupt interface between two stoichiometric slabs in vacuum, at 0 K, with the film strained to the substrate. Indices are on the axes of each space group's standard setting. Each crystal was relaxed beforehand in r²SCAN+rVV10 in VASP. The learned potential PET-MAD ranked its faces and endings, and with D3 chose the arrangement, and but for magnetic metals and some other magnets set the film's thinning and inner displacements and each slab's far face, which DFT holds as they are. r²SCAN+rVV10 in our DFT code (PAW, 480 eV, dipole correction) relaxed up to 6 Å on each side of the interface, and the same atoms of each slab alone, for up to three pairs of endings. The values are those of the pair with the highest work of separation less the cost of its two cuts, which is the potential's less what the bare slabs gain in DFT. Band edges are those of the unstrained bulk crystals in HSE06, plus any spin–orbit shift from r²SCAN in VASP, lined up by the atoms' potentials in each slab's middle, and followed to the interface along any field there.", "check_against_measurements": {"summary": "The valence offsets were compared with published measurements on 103 pairs, whatever face was measured, and the conduction offsets on 40, many of them derived from measured gaps. They were 0.91 and 0.93 eV off (root mean square). Half of the valence offsets were within 0.38 eV, but 19 missed by over 1 eV, and the worst by 3.9 eV. Sorted afterwards, those with a face that is said to be made neutral by a partly filled plane, or with a warning of a field, did no better than predicting no change, and those with a gap of over 6 eV were about 1.2 eV off. The work and the dipole are unchecked. About a fifth of the library was added after this comparison: most of its magnets, ordered alloys and semimetals, every crystal of over 24 atoms, and those with Pr, Nd or a noble gas.", "properties": {"valence offset": {"bar": "missed, with a mean error in a change of 0.92 eV, against a bar of 0.35 and 1.76 for predicting no change", "least_change_taken_as_resolved": "0.95 eV"}, "conduction offset": {"bar": "missed, with a mean error in a change of 0.70 eV, against a bar of 0.35 and 1.42 for predicting no change", "least_change_taken_as_resolved": "0.95 eV"}}}, "known_limit": "Our DFT code often warns that a k-mesh, which is shifted off Γ, lacks the crystal's symmetry. For 107 bulk crystals with that warning, the HSE06 gaps were within 0.1 eV of VASP's. Its effect on the slabs is untested.", "warnings": ["Nothing tests how far the two crystals would react in time, or whether this interface could be grown. Other faces, endings or oxygen contents can give very different values."], "caution": "Some of these results are doubtful; see the notes after them.", "substrate": {"formula": "CdAs2", "space_group": "I4_122", "lattice_lengths_A": [7.997, 7.997, 4.701], "face": "(100)", "cells_in_the_ending": 1, "outer_planes_before_relaxing": "Cd, As at 0.5 Å, As₂ at 2.0 Å (the cut goes through a plane of Cd₂, and leaves it partly filled, with Cd)", "on_the_relaxed_bare_face": "each element's outermost atom lies at a depth of 0.0 Å for Cd and 0.4 Å for As", "hse06_gap_eV": 0.91, "r2scan_rvv10_gap_without_spin_orbit_coupling_eV": 0.6, "spin_orbit_coupling_included": true, "bare_ionisation_energy_eV": 4.85, "bare_electron_affinity_eV": 3.94}, "film": {"formula": "CaO", "space_group": "Fm-3m", "lattice_lengths_A": [4.793, 4.793, 4.793], "face": "(100)", "cells_in_the_ending": 1, "outer_planes_before_relaxing": "CaO, CaO at 2.4 Å", "on_the_relaxed_bare_face": "each element's outermost atom lies at a depth of 0.0 Å for Ca and 0.0 Å for O", "note": "The lattice lengths are the unstrained crystal's, and the bare levels the strained film's.", "hse06_gap_eV": 5.31, "r2scan_rvv10_gap_without_spin_orbit_coupling_eV": 4.16, "spin_orbit_coupling_included": false, "bare_ionisation_energy_eV": 5.11, "bare_electron_affinity_eV": -0.2}, "fit": "10 cells of CaO(100) on 3 of CdAs₂(100), with [001] along [01-1], in 112.8 Å² and 268 atoms; the film is strained by +1.6% and −3.4% in the plane and +0.7% along its normal", "values": {"valence_offset_eV": -2.23, "conduction_offset_eV": 2.18, "work_of_separation_J_per_m2": 0.54, "shortest_distance_across_A": 2.25, "interface_dipole_eV": -1.97, "alignment": "straddling (type I), with the lower conduction edge in CdAs₂ and the higher valence edge in CdAs₂"}, "standard_errors": {}, "definitions": {"valence_offset_eV": "The film's valence edge less the substrate's.", "conduction_offset_eV": "The film's conduction edge less the substrate's.", "work_of_separation_J_per_m2": "The energy to part the interface into two relaxed slabs, with the film still strained.", "shortest_distance_across_A": "The shortest distance between an atom of the substrate and one of the film.", "interface_dipole_eV": "How far joining raises the film's levels against the substrate's, from where a common vacuum level puts them."}, "search": ["the learned potential PET-MAD, with D3's dispersion, relaxed 32 placings, and has a work of separation of 0.52 J/m² for this one", "CdAs₂ ends, before relaxing and in one cell of its face, in Cd, As at 0.5 Å, As₂ at 2.0 Å (the cut goes through a plane of Cd₂, and leaves it partly filled, with Cd)", "CaO ends, before relaxing and in one cell of its face, in CaO, CaO at 2.4 Å"], "other_endings": [], "bonding": "shortest distance across 2.25 Å (O–Cd, the film's atom first); contacts within 1.17 times their covalent radii and 0.7 Å of both atoms' shortest: O–Cd 2.7 per nm² at 2.25–2.37 Å, Ca–As 3.5 per nm² at 2.99–3.42 Å", "structure": {"cell_A": [[4.701, 7.997, 0.0], [-9.402, 7.997, 0.0], [0.0, 0.0, 56.0]], "symbols": "Cd As As As As Cd Cd As As As As Cd Cd As As As As Cd Cd As As As As Cd Cd As As As As Cd Cd As As As As Cd Cd As As As As Cd Cd As As As As Cd Cd As As As As Cd Cd As As As As Cd Cd As As As As Cd Cd As As As As Cd Cd As As As As Cd Cd As As As As Cd Cd As As As As Cd Cd As As As As Cd Cd As As As As Cd Cd As As As As Cd Ca O Ca O Ca O Ca O Ca O Ca O Ca O Ca O Ca O Ca O Ca O Ca O Ca O Ca O Ca O Ca O Ca O Ca O Ca O Ca O Ca O Ca O Ca O Ca O Ca O Ca O Ca O Ca O Ca O Ca O Ca O Ca O Ca O Ca O Ca O Ca O Ca O Ca O Ca O Ca O Ca O Ca O Ca O Ca O Ca O Ca O Ca O Ca O Ca O Ca O Ca O Ca O Ca O Ca O Ca O Ca O Ca O Ca O Ca O Ca O Ca O Ca O Ca O Ca O Ca O Ca O Ca O Ca O Ca O Ca O Ca O Ca O Ca O Ca O Ca O Ca O Ca O Ca O Ca O Ca O", "substrate_atoms": 108, "positions_from_the_learned_potential_A": [[0.08, 8.5, 6.65], [-2.71, 10.2, 6.74], [-4.11, 11.6, 8.18], [-1.85, 8.55, 8.35], [-0.54, 10.09, 9.75], [-2.4, 12.06, 10.17], [-3.61, 8.09, 10.43], [-5.29, 5.99, 10.79], [-6.46, 7.51, 12.29], [-4.11, 12.48, 12.29], [-2.94, 13.99, 13.8], [-0.0, 8.0, 14.29], [-1.18, 12.0, 14.29], [-2.94, 10.0, 14.77], [-4.11, 11.51, 16.29], [-1.76, 8.48, 16.29], [-0.59, 10.0, 17.8], [-2.35, 12.0, 18.29], [-3.53, 8.0, 18.29], [-5.29, 6.0, 18.77], [-6.46, 7.51, 20.29], [-4.11, 12.48, 20.29], [-2.94, 13.99, 21.8], [-0.0, 8.0, 22.29], [-1.18, 12.0, 22.29], [-2.94, 10.0, 22.77], [-4.11, 11.51, 24.28], [-1.76, 8.48, 24.28], [-0.55, 9.98, 25.79], [-2.19, 12.09, 26.11], [-3.52, 8.02, 26.33], [-5.31, 6.09, 26.98], [-6.54, 7.65, 28.45], [-4.01, 12.5, 28.07], [-3.25, 14.14, 29.71], [-1.49, 12.22, 30.06], [-4.62, 8.5, 6.65], [-7.41, 10.2, 6.74], [0.59, 3.61, 8.18], [-6.55, 8.55, 8.35], [-5.24, 10.09, 9.75], [2.3, 4.06, 10.17], [-8.31, 8.09, 10.43], [-5.29, 13.99, 10.79], [2.94, 7.51, 12.29], [0.59, 4.48, 12.29], [1.76, 6.0, 13.8], [-4.7, 8.0, 14.29], [-5.88, 12.0, 14.29], [-7.64, 10.0, 14.77], [0.59, 3.51, 16.29], [-6.46, 8.48, 16.29], [-5.29, 10.0, 17.8], [2.35, 4.0, 18.29], [-8.23, 8.0, 18.29], [-5.29, 13.99, 18.77], [2.94, 7.51, 20.29], [0.59, 4.48, 20.29], [1.76, 6.0, 21.8], [-4.7, 8.0, 22.29], [-5.88, 12.0, 22.29], [-7.64, 10.0, 22.77], [0.59, 3.51, 24.28], [-6.46, 8.48, 24.28], [-5.29, 10.0, 25.78], [2.37, 4.05, 26.2], [-8.19, 8.07, 26.39], [-5.34, 14.05, 26.71], [3.04, 7.49, 28.4], [0.53, 4.34, 28.19], [1.95, 5.77, 29.66], [-5.6, 11.78, 30.0], [0.08, 0.51, 6.65], [1.99, 10.2, 6.74], [-4.11, 3.61, 8.18], [2.85, 8.55, 8.35], [-0.54, 2.1, 9.75], [-2.4, 4.06, 10.17], [1.09, 8.09, 10.43], [-0.59, 5.99, 10.79], [-1.76, 7.51, 12.29], [-4.11, 4.48, 12.29], [-2.94, 6.0, 13.8], [4.7, 8.0, 14.29], [-1.18, 4.0, 14.29], [1.76, 10.0, 14.77], [-4.11, 3.51, 16.29], [2.94, 8.48, 16.29], [-0.59, 2.0, 17.8], [-2.35, 4.0, 18.29], [1.18, 8.0, 18.29], [-0.59, 6.0, 18.77], [-1.76, 7.51, 20.29], [-4.11, 4.48, 20.29], [-2.94, 6.0, 21.8], [4.7, 8.0, 22.29], [-1.18, 4.0, 22.29], [1.76, 10.0, 22.77], [-4.11, 3.51, 24.28], [2.94, 8.48, 24.28], [-0.6, 2.0, 25.78], [-2.34, 4.08, 26.24], [1.26, 8.0, 26.42], [-0.59, 6.03, 26.78], [-1.7, 7.69, 28.24], [-4.05, 4.57, 28.44], [-3.06, 6.37, 29.75], [-0.66, 5.56, 30.26], [0.83, 2.38, 49.35], [2.0, 4.38, 49.31], [2.01, 4.38, 46.96], [0.83, 2.38, 46.95], [0.83, 2.38, 44.56], [2.0, 4.38, 44.56], [2.0, 4.38, 42.15], [0.83, 2.38, 42.15], [0.83, 2.38, 39.73], [2.0, 4.38, 39.73], [2.0, 4.38, 37.32], [0.83, 2.38, 37.32], [0.83, 2.37, 34.9], [2.02, 4.37, 34.88], [1.95, 4.42, 32.51], [0.83, 2.39, 32.57], [-4.34, 7.98, 49.35], [-3.17, 9.98, 49.31], [-3.16, 9.98, 46.96], [-4.34, 7.98, 46.95], [-4.34, 7.98, 44.56], [-3.17, 9.98, 44.56], [-3.17, 9.98, 42.15], [-4.34, 7.98, 42.15], [-4.34, 7.98, 39.73], [-3.17, 9.98, 39.73], [-3.17, 9.98, 37.32], [-4.34, 7.98, 37.32], [-4.36, 8.0, 34.94], [-3.19, 10.03, 34.85], [-3.12, 9.91, 32.44], [-4.38, 8.04, 32.67], [-7.63, 7.18, 49.35], [-6.46, 9.18, 49.31], [-6.45, 9.18, 46.96], [-7.64, 7.18, 46.95], [-7.63, 7.18, 44.56], [-6.46, 9.18, 44.56], [-6.46, 9.18, 42.15], [-7.63, 7.18, 42.15], [-7.63, 7.18, 39.73], [-6.46, 9.18, 39.73], [-6.46, 9.18, 37.32], [-7.63, 7.18, 37.32], [-7.64, 7.2, 34.93], [-6.45, 9.22, 34.9], [-6.49, 9.15, 32.46], [-7.6, 7.21, 32.66], [3.18, 6.38, 49.35], [-0.35, 0.38, 49.31], [-0.34, 0.38, 46.96], [3.18, 6.38, 46.95], [3.18, 6.38, 44.56], [-0.35, 0.38, 44.56], [-0.35, 0.38, 42.15], [3.18, 6.38, 42.15], [3.18, 6.38, 39.73], [-0.35, 0.38, 39.73], [-0.35, 0.38, 37.32], [3.18, 6.38, 37.32], [3.18, 6.39, 34.91], [-0.35, 0.39, 34.93], [-0.34, 0.37, 32.42], [3.21, 6.38, 32.65], [-3.4, 4.78, 49.35], [-2.23, 6.78, 49.31], [-2.22, 6.78, 46.96], [-3.4, 4.78, 46.95], [-3.4, 4.78, 44.56], [-2.23, 6.78, 44.56], [-2.23, 6.78, 42.15], [-3.4, 4.78, 42.15], [-3.4, 4.78, 39.73], [-2.23, 6.78, 39.73], [-2.23, 6.78, 37.32], [-3.4, 4.78, 37.32], [-3.41, 4.77, 34.95], [-2.23, 6.78, 34.95], [-2.31, 6.79, 32.6], [-3.43, 4.74, 32.68], [-1.99, 11.98, 49.35], [-5.52, 5.98, 49.31], [-5.51, 5.98, 46.96], [-1.99, 11.98, 46.95], [-1.99, 11.98, 44.56], [-5.52, 5.98, 44.56], [-5.52, 5.98, 42.15], [-1.99, 11.98, 42.15], [-1.99, 11.98, 39.73], [-5.52, 5.98, 39.73], [-5.52, 5.98, 37.32], [-1.99, 11.98, 37.32], [-1.98, 11.98, 34.9], [-5.53, 5.98, 34.91], [-5.47, 6.05, 32.53], [-1.9, 11.92, 32.35], [-5.28, 11.18, 49.35], [-4.11, 13.18, 49.31], [-4.1, 13.18, 46.96], [-5.28, 11.18, 46.95], [-5.28, 11.18, 44.56], [-4.11, 13.18, 44.56], [-4.11, 13.18, 42.15], [-5.28, 11.18, 42.15], [-5.28, 11.18, 39.73], [-4.11, 13.18, 39.73], [-4.11, 13.18, 37.32], [-5.28, 11.18, 37.32], [-5.28, 11.19, 34.93], [-4.08, 13.14, 34.87], [-4.09, 13.28, 32.5], [-5.31, 11.22, 32.14], [2.24, 9.58, 49.35], [-1.29, 3.58, 49.31], [-1.28, 3.58, 46.96], [2.24, 9.58, 46.95], [2.24, 9.58, 44.56], [-1.29, 3.58, 44.56], [-1.29, 3.58, 42.15], [2.24, 9.58, 42.15], [2.24, 9.58, 39.73], [-1.29, 3.58, 39.73], [-1.29, 3.58, 37.32], [2.24, 9.58, 37.32], [2.25, 9.55, 34.94], [-1.28, 3.57, 34.92], [-1.34, 3.52, 32.58], [2.24, 9.54, 32.59], [-1.05, 8.78, 49.35], [0.12, 10.78, 49.31], [0.13, 10.78, 46.96], [-1.05, 8.78, 46.95], [-1.05, 8.78, 44.56], [0.12, 10.78, 44.56], [0.12, 10.78, 42.15], [-1.05, 8.78, 42.15], [-1.05, 8.78, 39.73], [0.12, 10.78, 39.73], [0.12, 10.78, 37.32], [-1.05, 8.78, 37.32], [-1.04, 8.77, 34.92], [0.1, 10.77, 34.93], [0.19, 10.73, 32.55], [-1.06, 8.76, 32.59], [-0.11, 5.58, 49.35], [1.06, 7.58, 49.31], [1.07, 7.58, 46.96], [-0.11, 5.58, 46.95], [-0.11, 5.58, 44.56], [1.06, 7.58, 44.56], [1.06, 7.58, 42.15], [-0.11, 5.58, 42.15], [-0.11, 5.58, 39.73], [1.06, 7.58, 39.73], [1.06, 7.58, 37.32], [-0.11, 5.58, 37.32], [-0.12, 5.58, 34.93], [1.05, 7.56, 34.9], [1.09, 7.58, 32.46], [-0.18, 5.55, 32.52]], "relaxed_positions_A": [[0.08, 8.5, 6.65], [-2.71, 10.2, 6.74], [-4.11, 11.6, 8.18], [-1.85, 8.55, 8.35], [-0.54, 10.09, 9.75], [-2.4, 12.06, 10.17], [-3.61, 8.09, 10.43], [-5.29, 5.99, 10.79], [-6.46, 7.51, 12.29], [-4.11, 12.48, 12.29], [-2.94, 13.99, 13.8], [0.0, 8.0, 14.29], [-1.18, 12.0, 14.29], [-2.94, 10.0, 14.77], [-4.11, 11.51, 16.29], [-1.76, 8.48, 16.29], [-0.59, 10.0, 17.8], [-2.35, 12.0, 18.29], [-3.53, 8.0, 18.29], [-5.29, 6.0, 18.77], [-6.46, 7.51, 20.29], [-4.11, 12.48, 20.29], [-2.94, 13.99, 21.8], [0.0, 8.0, 22.29], [-1.18, 12.0, 22.29], [-2.94, 10.0, 22.77], [-4.11, 11.51, 24.28], [-1.76, 8.48, 24.28], [-0.55, 9.97, 25.8], [-2.2, 12.08, 26.09], [-3.51, 8.03, 26.32], [-5.32, 6.07, 26.95], [-6.52, 7.64, 28.42], [-4.01, 12.48, 28.07], [-3.28, 14.16, 29.68], [-1.47, 12.3, 30.05], [-4.62, 8.5, 6.65], [-7.41, 10.2, 6.74], [0.59, 3.61, 8.18], [-6.55, 8.55, 8.35], [-5.24, 10.09, 9.75], [2.3, 4.06, 10.17], [-8.31, 8.09, 10.43], [-5.29, 13.99, 10.79], [2.94, 7.51, 12.29], [0.59, 4.48, 12.29], [1.76, 6.0, 13.8], [-4.7, 8.0, 14.29], [-5.88, 12.0, 14.29], [-7.64, 10.0, 14.77], [0.59, 3.51, 16.29], [-6.46, 8.48, 16.29], [-5.29, 10.0, 17.8], [2.35, 4.0, 18.29], [-8.23, 8.0, 18.29], [-5.29, 13.99, 18.77], [2.94, 7.51, 20.29], [0.59, 4.48, 20.29], [1.76, 6.0, 21.8], [-4.7, 8.0, 22.29], [-5.88, 12.0, 22.29], [-7.64, 10.0, 22.77], [0.59, 3.51, 24.28], [-6.46, 8.48, 24.28], [-5.29, 10.0, 25.8], [2.37, 4.05, 26.17], [-8.19, 8.07, 26.38], [-5.34, 14.04, 26.66], [3.06, 7.49, 28.35], [0.57, 4.34, 28.19], [1.94, 5.8, 29.68], [-5.6, 11.86, 30.02], [0.08, 0.51, 6.65], [1.99, 10.2, 6.74], [-4.11, 3.61, 8.18], [2.85, 8.55, 8.35], [-0.54, 2.1, 9.75], [-2.4, 4.06, 10.17], [1.09, 8.09, 10.43], [-0.59, 5.99, 10.79], [-1.76, 7.51, 12.29], [-4.11, 4.48, 12.29], [-2.94, 6.0, 13.8], [4.7, 8.0, 14.29], [-1.18, 4.0, 14.29], [1.76, 10.0, 14.77], [-4.11, 3.51, 16.29], [2.94, 8.48, 16.29], [-0.59, 2.0, 17.8], [-2.35, 4.0, 18.29], [1.18, 8.0, 18.29], [-0.59, 6.0, 18.77], [-1.76, 7.51, 20.29], [-4.11, 4.48, 20.29], [-2.94, 6.0, 21.8], [4.7, 8.0, 22.29], [-1.18, 4.0, 22.29], [1.76, 10.0, 22.77], [-4.11, 3.51, 24.28], [2.94, 8.48, 24.28], [-0.6, 2.0, 25.8], [-2.33, 4.09, 26.21], [1.27, 7.99, 26.41], [-0.6, 6.03, 26.8], [-1.74, 7.69, 28.27], [-4.06, 4.53, 28.42], [-3.09, 6.32, 29.76], [-0.68, 5.53, 30.24], [0.83, 2.39, 49.36], [2.0, 4.39, 49.32], [2.01, 4.39, 46.97], [0.83, 2.39, 46.96], [0.83, 2.39, 44.57], [2.0, 4.39, 44.57], [2.0, 4.39, 42.16], [0.83, 2.39, 42.16], [0.83, 2.39, 39.74], [2.0, 4.39, 39.74], [2.0, 4.39, 37.33], [0.83, 2.39, 37.33], [0.83, 2.38, 34.92], [2.02, 4.38, 34.9], [1.94, 4.43, 32.53], [0.83, 2.4, 32.6], [-4.34, 7.99, 49.36], [-3.17, 9.99, 49.32], [-3.16, 9.99, 46.97], [-4.34, 7.99, 46.96], [-4.34, 7.99, 44.57], [-3.17, 9.99, 44.57], [-3.17, 9.99, 42.16], [-4.34, 7.99, 42.16], [-4.34, 7.99, 39.74], [-3.17, 9.99, 39.74], [-3.17, 9.99, 37.33], [-4.34, 7.99, 37.33], [-4.35, 8.01, 34.95], [-3.19, 10.03, 34.86], [-3.12, 9.92, 32.45], [-4.37, 8.05, 32.68], [-7.63, 7.19, 49.36], [-6.46, 9.19, 49.32], [-6.45, 9.19, 46.97], [-7.63, 7.19, 46.96], [-7.63, 7.19, 44.57], [-6.46, 9.19, 44.57], [-6.46, 9.19, 42.16], [-7.63, 7.19, 42.16], [-7.63, 7.19, 39.74], [-6.46, 9.19, 39.74], [-6.46, 9.19, 37.33], [-7.63, 7.19, 37.33], [-7.63, 7.21, 34.94], [-6.44, 9.23, 34.91], [-6.49, 9.17, 32.48], [-7.6, 7.22, 32.68], [3.18, 6.39, 49.36], [-0.35, 0.39, 49.32], [-0.34, 0.39, 46.97], [3.18, 6.39, 46.96], [3.18, 6.39, 44.57], [-0.35, 0.39, 44.57], [-0.35, 0.39, 42.16], [3.18, 6.39, 42.16], [3.18, 6.39, 39.74], [-0.35, 0.39, 39.74], [-0.35, 0.39, 37.33], [3.18, 6.39, 37.33], [3.18, 6.4, 34.93], [-0.34, 0.39, 34.94], [-0.34, 0.39, 32.46], [3.22, 6.39, 32.67], [-3.4, 4.79, 49.36], [-2.23, 6.79, 49.32], [-2.22, 6.79, 46.97], [-3.4, 4.79, 46.96], [-3.4, 4.79, 44.57], [-2.23, 6.79, 44.57], [-2.23, 6.79, 42.16], [-3.4, 4.79, 42.16], [-3.4, 4.79, 39.74], [-2.23, 6.79, 39.74], [-2.23, 6.79, 37.33], [-3.4, 4.79, 37.33], [-3.41, 4.78, 34.96], [-2.23, 6.79, 34.96], [-2.3, 6.8, 32.6], [-3.43, 4.76, 32.7], [-1.99, 11.99, 49.36], [-5.52, 5.99, 49.32], [-5.51, 5.99, 46.97], [-1.99, 11.99, 46.96], [-1.99, 11.99, 44.57], [-5.52, 5.99, 44.57], [-5.52, 5.99, 42.16], [-1.99, 11.99, 42.16], [-1.99, 11.99, 39.74], [-5.52, 5.99, 39.74], [-5.52, 5.99, 37.33], [-1.99, 11.99, 37.33], [-1.97, 11.98, 34.9], [-5.53, 5.99, 34.92], [-5.46, 6.06, 32.54], [-1.9, 11.94, 32.36], [-5.28, 11.19, 49.36], [-4.11, 13.18, 49.32], [-4.1, 13.19, 46.97], [-5.28, 11.19, 46.96], [-5.28, 11.19, 44.57], [-4.11, 13.19, 44.57], [-4.11, 13.19, 42.16], [-5.28, 11.19, 42.16], [-5.28, 11.19, 39.74], [-4.11, 13.19, 39.74], [-4.11, 13.19, 37.33], [-5.28, 11.19, 37.33], [-5.28, 11.2, 34.93], [-4.08, 13.15, 34.88], [-4.09, 13.3, 32.51], [-5.31, 11.24, 32.16], [2.24, 9.59, 49.36], [-1.29, 3.59, 49.32], [-1.28, 3.59, 46.97], [2.24, 9.59, 46.96], [2.24, 9.59, 44.57], [-1.29, 3.59, 44.57], [-1.29, 3.59, 42.16], [2.24, 9.59, 42.16], [2.24, 9.59, 39.74], [-1.29, 3.59, 39.74], [-1.29, 3.59, 37.33], [2.24, 9.59, 37.33], [2.25, 9.56, 34.94], [-1.28, 3.58, 34.93], [-1.34, 3.53, 32.59], [2.24, 9.55, 32.61], [-1.05, 8.79, 49.36], [0.12, 10.79, 49.32], [0.13, 10.79, 46.97], [-1.05, 8.79, 46.96], [-1.05, 8.79, 44.57], [0.12, 10.79, 44.57], [0.12, 10.79, 42.16], [-1.05, 8.79, 42.16], [-1.05, 8.79, 39.74], [0.12, 10.79, 39.74], [0.12, 10.79, 37.33], [-1.05, 8.79, 37.33], [-1.04, 8.78, 34.92], [0.11, 10.78, 34.93], [0.19, 10.74, 32.55], [-1.06, 8.77, 32.61], [-0.11, 5.59, 49.36], [1.06, 7.59, 49.32], [1.07, 7.59, 46.97], [-0.11, 5.59, 46.96], [-0.11, 5.59, 44.57], [1.06, 7.59, 44.57], [1.06, 7.59, 42.16], [-0.11, 5.59, 42.16], [-0.11, 5.59, 39.74], [1.06, 7.59, 39.74], [1.06, 7.59, 37.33], [-0.11, 5.59, 37.33], [-0.12, 5.59, 34.93], [1.05, 7.57, 34.91], [1.08, 7.59, 32.46], [-0.18, 5.57, 32.54]], "largest_force_eV_per_A": 0.047}, "notes_on_the_results": {"warnings": ["CdAs₂'s bare levels, and so the dipole, are those of its partly filled plane, and may be far from a real surface's. So may the line-up, where the crystals hardly bond.", "The joined cell has rearranged, moving an atom of Cd in CdAs₂ by 1.6 Å, and another search could end elsewhere.", "Alone, the slab of CdAs₂ has rearranged, moving an atom of Cd by 2.4 Å. Its bare levels are that slab's, and the work is measured against it."]}, "run_times": ["structure search with the learned potential PET-MAD and D3 (268 atoms): 455 s on 16 vCPUs (AMD EPYC).", "r²SCAN+rVV10 potentials and edges of a bulk crystal in our DFT code, 2 runs (2 to 6 atoms): 4 to 7 s each on 16 vCPUs (AMD EPYC).", "HSE06 band edges of a bulk crystal in our DFT code, 2 runs (2 to 6 atoms): 9 to 24 s each on 16 vCPUs (AMD EPYC).", "r²SCAN+rVV10 relaxation of a slab in our DFT code, 3 runs (108 to 268 atoms): 94 to 3,234 s each on 16 vCPUs (Intel Xeon).", "r²SCAN+rVV10 single point of a slab in our DFT code, 3 runs (108 to 268 atoms): 56 to 1,137 s each on 16 vCPUs (AMD EPYC, Intel Xeon)."]}